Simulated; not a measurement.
{"reaction": "Ru(CH3)Cp(CO)2 + SiF2 → Ru(SiF2CH3)Cp(CO)2", "what": "Insertion in the gas: SiF2 inserts into the Ru–CH3 bond.", "abbreviations": {"Cp": "cyclopentadienyl, C5H5"}, "about": "One reaction of two uncharged molecules in the gas. The first is a precursor for atomic layer or chemical vapour deposition, a fragment of one or the product of its earlier exchanges, and the other a co-reactant, etchant, by-product or radical that it may meet. Such reactions run where doses overlap, and are only analogues of those on a surface. The reaction was listed by rule, so the same pair may react faster in another way, and its molecules may never have been made. Each is taken as a monomer, though some, such as BH3 and many of Al's, dimerise. Formulas show which atoms are joined, and no multiple bonds.", "method": {"program": "PySCF 2.15.1, in Gaussian basis sets with density fitting. Elements beyond Kr have scalar-relativistic core potentials, and lighter ones no relativity.", "search": "The learned potential OrbMol-v2 searched each molecule's shapes, conformers and spins. It sought the path from random guesses with the bonds half made, and by drawing the free molecules together, and followed each saddle down on both sides. Isomers of one complex are taken to interconvert freely.", "structures": "The lowest few forms of each molecule and the lowest path's saddles were relaxed in ωB97X-D3(BJ), in def2-TZVP with def2-SVP on C and H. So were that path's intermediates, and the reactants' complex and the deepest one where the potential binds them by over 34 kJ/mol, in one whole spin. That functional also gave the harmonic vibrations (by finite differences), the dipoles, the Mayer bond orders and the Hirshfeld charges, whose free atoms are spherical, spin-restricted Hartree–Fock ones. A structure that is marked as repeated is ωB97X-V's instead, as are its vibrations.", "energies": "Single points on those structures in def2-TZVPD, with no counterpoise correction. ωB97M-V is the main method, and each molecule has the spin that is lowest in it. Open shells are unrestricted, and so is a singlet saddle, pair's complex or molecule with a partly filled d shell, where ωB97X-D3(BJ) finds that lower. Those states were tested for stability only in that functional, from which the others start. The d⁰ molecules of Cr, Ru and Os were tested too, unless a doubt says otherwise, but are taken as open shells only where all four functionals prefer that by 8 kJ/mol or more, since exact exchange favours it. Other singlet molecules are restricted and untested. r²SCAN has no exact exchange, and usually puts barriers too low. Spin–orbit coupling is left out, but for the levels of free O, OH and halogen atoms, which are from separate first-order PBE0 runs in our DFT code.", "thermal_terms": "Ideal gases at 1 bar, of rigid rotors with unscaled harmonic vibrations, each in one conformer. The entropy of modes under about 100 cm⁻¹ is damped by Grimme's formula. All the methods share these terms.", "rates": "Transition-state theory from the free reactants over each saddle, with Eckart's tunnelling. That is in series with their meeting, as hard spheres 5 Å across, and with the products' parting, by detailed balance with such a meeting (or for a single product, with its falling apart at kT/h). They're forward rates, in the limit of high pressure, with any complex in a steady state. An error of 10 kJ/mol changes one eightfold at 300 °C. The shared entropies' error can be tenfold too, and isn't in the spread."}, "known_errors": ["Against measurements on small molecules, ωB97M-V missed three of our five marks. Its reaction enthalpies are off by 7 kJ/mol on average (8%) in 27 cases with no transition metal, which passed, and by 20 (24%) in 14 with one, which missed. Its 16 rates of abstraction are off threefold on average, which passed. Its 12 other rates are off twentyfold, and their changes between like cases by 106%, which missed. The worst are its only two of transition metals: Ti(NMe2)4 with NH3 is ten million times too slow, for no known reason, and Fe(CO)4 with H2, which changes spin, 20,000 times too fast. Its 20 activation energies are off by 7 kJ/mol (42%), which missed. In that order CCSD(T), which lacks that Ti case, is off by 6%, 16%, elevenfold, eightfold and 21%. Four more cases have no calculated rate. Nearly all the rates are of silanes and germanes, and none is of Mo, W, Ru, Rh or Ir, nor of an exchange between centres, a silylation, an addition to an oxo or a transfer of O.", "In 47 random cases with a rate, most of them small, a separate search from other random starts gave one over ten times higher in 1 (2%), by 300,000 times, and over ten times lower in 2.", "DFT refines only the potential's lowest saddle for a stage, unless that fails. "], "molecules": {"Ru(CH3)Cp(CO)2": {"spin": "singlet", "reacting_bonds": ["Ru–C 2.12 Å, order 0.94"], "charges_e": ["Ru +0.33"], "dipole_D": 3.07, "symmetry_number": 1}, "SiF2": {"spin": "singlet", "dipole_D": 1.09, "symmetry_number": 2}, "Ru(SiF2CH3)Cp(CO)2": {"spin": "singlet", "reacting_bonds": ["Ru–Si 2.32 Å, order 0.90", "Si–C 1.86 Å, order 1.15"], "charges_e": ["Ru +0.25", "Si +0.32"], "dipole_D": 3.57, "symmetry_number": 1}}, "the_parted_bond_in_the_product": "Ru–C 3.63 Å, order 0.00", "reaction_enthalpy_at_298_K_kJ_mol": {"ωB97M-V": -285.3, "PW6B95-D3(BJ)": -290.8, "PBE0-D3(BJ)": -306.5, "r²SCAN-D4": -310.4, "range": "25.1 kJ/mol, 8% of their mean size", "signs": "agree"}, "of_which_zero_point_kJ_mol": 8.1, "reaction_entropy_at_298_K_J_mol_K": -180.2, "ωB97M-V_reaction_free_energy_at_1_bar_kJ_mol": {"100 °C": -217.4, "200 °C": -198.6, "300 °C": -179.9, "400 °C": -161.3}, "paths": [{"whole_spin": "singlet", "tries": 232, "path": "The lowest found. A lower one may exist.", "stages": [{"saddle_between": "the reactants' complex and an intermediate with both the old and the new bonds, by descents in DFT", "imaginary_mode_cm-1": "194i", "enthalpy_over_the_free_reactants_at_298_K_kJ_mol": {"ωB97M-V": 84.8, "PW6B95-D3(BJ)": 67.7, "PBE0-D3(BJ)": 61.2, "r²SCAN-D4": 51.6, "range": "33.2 kJ/mol, 50% of their mean size", "signs": "agree"}, "of_which_zero_point_kJ_mol": 1.9, "entropy_at_298_K_J_mol_K": -168.0, "parting": ["Ru–C 2.19 Å, order 0.82"], "forming": ["Ru–Si 2.56 Å, order 0.62", "Si–C 2.59 Å, order 0.19"], "charge_on_the_first_reactants_atoms_e": 0.12, "structure_Å": "Ru 0.00 0.00 0.00; C -0.95 -1.48 -1.30; H -0.56 -2.45 -0.95; H -2.04 -1.62 -1.29; H -0.67 -1.34 -2.36; C -0.85 1.09 2.34; H -1.42 2.02 2.41; C 0.57 1.01 2.06; H 1.28 1.84 2.09; C 0.92 -0.37 2.06; H 1.93 -0.78 2.02; C -0.29 -1.12 2.03; H -0.36 -2.20 2.05; C -1.37 -0.19 2.32; H -2.43 -0.46 2.39; C 1.51 -0.87 -0.58; O 2.42 -1.43 -0.99; C 0.27 1.30 -1.32; O 0.48 2.11 -2.11; F -3.68 -0.33 -0.20; Si -2.41 0.56 -0.66; F -2.69 0.72 -2.24"}, {"no_saddle_in_DFT": "The potential has one between an intermediate with both the old and the new bonds and the product. DFT converged one from it, but its descents didn't reach those minima.", "electronic_energy_of_the_potentials_saddle_over_the_free_reactants_kJ_mol": {"ωB97M-V": 40.8, "PW6B95-D3(BJ)": 26.0, "PBE0-D3(BJ)": 17.8, "r²SCAN-D4": 7.3, "range": "33.5 kJ/mol, 146% of their mean size", "signs": "agree"}}]}], "rates": {"°C": [100, 200, 300, 400], "log10_rate_constant_cm3_per_molecule_and_s": {"ωB97M-V": [-27.1, -24.5, -22.8, -21.5], "PW6B95-D3(BJ)": [-24.7, -22.6, -21.2, -20.2], "PBE0-D3(BJ)": [-23.8, -21.9, -20.6, -19.7], "r²SCAN-D4": [-22.5, -20.8, -19.7, -18.9], "range": [4.6, 3.7, 3.1, 2.6]}, "ωB97M-V_log10_chance_per_collision": [-17.6, -15.0, -13.3, -12.1], "ωB97M-V_limited_at_300_°C_by": "a saddle", "ωB97M-V_tunnelling_factor_at_the_highest_saddle": [1.0, 1.0, 1.0, 1.0]}, "doubts": ["A single product has to lose its energy in collisions, so at a reactor's low pressure the rate can be far lower, or the product may fall apart in another way.", "Some of these results are doubtful; see the notes after them."], "notes_on_the_results": {"doubts": ["A stage of the singlet path has no saddle in DFT, and its rate takes that stage to be no bottleneck."]}, "run_times": ["search over shapes, conformers and spins, with the learned potential OrbMol-v2, 3 runs (3 to 22 atoms): 10 to 166 s each on 4 vCPUs (AMD EPYC, Intel Xeon).", "ωB97X-D3(BJ) relaxations and vibrations, and single points in four functionals, in PySCF (19 atoms): 2,860 s on 8 vCPUs (AMD EPYC).", "ωB97X-D3(BJ) relaxations and vibrations, and single points in four functionals, in PySCF (3 atoms): 40 s on 4 vCPUs (AMD EPYC).", "ωB97X-D3(BJ) relaxations and vibrations, and single points in four functionals, in PySCF (22 atoms): 4,392 s on 16 vCPUs (AMD EPYC).", "search for a reaction's path, with the learned potential OrbMol-v2, 2 runs (22 atoms): 1,468 to 1,544 s each on 16 vCPUs (AMD EPYC).", "ωB97X-D3(BJ) saddle search and vibrations, and single points in four functionals, in PySCF, 2 runs (22 atoms): 5,164 to 17,529 s each on 16 vCPUs (AMD EPYC).", "ωB97X-D3(BJ) relaxation of a complex, its vibrations, and single points in four functionals, in PySCF (22 atoms): 4,538 s on 16 vCPUs (Intel Xeon).", "ωB97X-V relaxation of a complex, its vibrations, and single points in four functionals, in PySCF (22 atoms): 3,915 s on 32 vCPUs (AMD EPYC)."]}